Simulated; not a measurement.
{"series": "Sc at the grain boundaries of Ir (fcc)", "what_changes": "the boundary", "about": "These values are gathered from the members' own records, and the series may have further members that aren't given here. A pair of members is compared in the methods that have both. The methods disagree on it if two put it in opposite orders, each by more than any stated margin, and it's otherwise too close to tell if one is within that margin. Signs are counted likewise. A percentage is null where the mean size is within the margin. Agreement between methods doesn't show that they're right.", "quantities": [{"quantity": "segregation energy, in eV: the guest's lowest form at the boundary less its lowest in the bulk, so negative where it's bound", "methods_and_checks": ["r²SCAN relaxations, from a learned potential's search, with the other methods as single points on those structures, scaled to their own lattices. They're at 0 K, with one guest in a small periodic cell. In our tests on 14 cases in metals, twice the area moved the lowest segregation energy by 0.04 eV on average (6% of the mean size, and at most 0.20 eV), and the change in the work of separation by 0.05 eV on average (5% of the mean size, and at most 0.39 eV). Harder searches on other potentials found a form over 0.05 eV lower, in the bulk or at the boundary, in none of 40 random cases, and on the faces in 1 of 40. This sort missed its lab check, of segregation energies in metals. Differences between guests' enthalpies in one metal were off by 0.43 eV, or 139% of their measured size. The median of three of our higher-energy boundaries stood for a polycrystal. Ours is the lowest site's energy at 0 K, while a measurement is made hot, and averages over many sites."], "members": [{"member": "Σ11 (113)[1-10] symmetric tilt boundary", "r²SCAN": -0.28, "PBEsol": -0.3, "RPBE": -0.29}, {"member": "Σ5 (210)[001] symmetric tilt boundary", "r²SCAN": -0.77, "PBEsol": -0.81, "RPBE": -0.8}], "agreement": {"margin": 0.05, "all methods": {"on_each_member's_sign": {"agree": 2, "disagree": 0}, "on_each_pair's_order": {"agree": 1, "disagree": 0}}, "PBEsol against r²SCAN": {"on_each_member's_sign": {"agree": 2, "disagree": 0}, "on_each_pair's_order": {"agree": 1, "disagree": 0}, "mean_difference": -0.03, "mean_absolute_difference_as_percent_of_the_mean_size": 5.7, "mean_absolute_difference_in_changes_between_members_as_percent_of_their_mean_size": 4.1}, "RPBE against r²SCAN": {"on_each_member's_sign": {"agree": 2, "disagree": 0}, "on_each_pair's_order": {"agree": 1, "disagree": 0}, "mean_difference": -0.02, "mean_absolute_difference_as_percent_of_the_mean_size": 3.8, "mean_absolute_difference_in_changes_between_members_as_percent_of_their_mean_size": 4.1}}}, {"quantity": "change in the ideal work of separation, in eV for each guest, when the boundary is parted into two free faces, with the guest in its lowest form on or just under either face", "methods_and_checks": ["r²SCAN relaxations, from a learned potential's search, with the other methods as single points on those structures, scaled to their own lattices. They're at 0 K, with one guest in a small periodic cell. In our tests on 14 cases in metals, twice the area moved the lowest segregation energy by 0.04 eV on average (6% of the mean size, and at most 0.20 eV), and the change in the work of separation by 0.05 eV on average (5% of the mean size, and at most 0.39 eV). Harder searches on other potentials found a form over 0.05 eV lower, in the bulk or at the boundary, in none of 40 random cases, and on the faces in 1 of 40. This sort passed its lab check, of the sign of a guest's effect on cohesion in metals. Most of those measurements are loose, and the size of the change is unchecked."], "members": [{"member": "Σ11 (113)[1-10] symmetric tilt boundary", "r²SCAN": -0.66, "PBEsol": -0.81, "RPBE": -0.53}, {"member": "Σ5 (210)[001] symmetric tilt boundary", "note": "So its faces are metastable, and the value of a guest that disturbs them is unsure by up to about 0.5 eV.", "r²SCAN": -0.65, "PBEsol": -0.79, "RPBE": -0.47}], "agreement": {"margin": 0.05, "all methods": {"on_each_member's_sign": {"agree": 2, "disagree": 0}, "on_each_pair's_order": {"agree": 0, "disagree": 0, "too_close_to_tell": 1}}, "PBEsol against r²SCAN": {"on_each_member's_sign": {"agree": 2, "disagree": 0}, "on_each_pair's_order": {"agree": 0, "disagree": 0, "too_close_to_tell": 1}, "mean_difference": -0.145, "mean_absolute_difference_as_percent_of_the_mean_size": 22.1, "mean_absolute_difference_in_changes_between_members_as_percent_of_their_mean_size": null}, "RPBE against r²SCAN": {"on_each_member's_sign": {"agree": 2, "disagree": 0}, "on_each_pair's_order": {"agree": 0, "disagree": 0, "too_close_to_tell": 1}, "mean_difference": 0.155, "mean_absolute_difference_as_percent_of_the_mean_size": 23.7, "mean_absolute_difference_in_changes_between_members_as_percent_of_their_mean_size": null}}}]}